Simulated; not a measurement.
{"series": "Adsorption of compounds of Al on fluorinated α-Al₂O₃(0001), with 15.3 bridging F per nm²", "what_changes": "the ligands", "about": "These values are gathered from the members' own records, and the series may have further members that aren't given here. A pair of members is compared in the methods that have both. The methods disagree on it if two put it in opposite orders, each by more than any stated margin, and it's otherwise too close to tell if one is within that margin. Signs are counted likewise. A percentage is null where the mean size is within the margin. Agreement between methods doesn't show that they're right.", "quantities": [{"quantity": "adsorption energy, in eV", "methods_and_checks": ["Plane-wave PAW DFT, with one adsorbate in a periodic slab's cell. A learned potential proposed the poses, r²SCAN+rVV10 relaxed the best, and the other functionals took its lowest structure, which they relaxed again on metals and left as it was elsewhere, so another form may be lower in them. Each value is for the lowest structure found in which the adsorbate stays whole, counted from the clean slab and the free adsorbate, and is negative for binding. A member that reacted in every start, or in effect in its lowest structure, is missing. Reactions weren't searched for and no barrier was calculated, so a member with no remark on a lower product may be only metastable too. Members can also differ in their cell, as each one's coverage shows, and unlike surfaces in their slab's thickness and in how fully they're ended."], "members": [{"member": "AlCl3", "note": "0.7 per nm²; no bond to the surface; counted from the monomer, though its vapour can be largely dimers; its class is unchecked against measurements", "r²SCAN+rVV10": -0.41, "rev-vdW-DF2": -0.31, "RPBE-D3": -0.31, "HSE06-D3": -0.53, "ωB97M-V": -0.44}, {"member": "AlMeCl2", "note": "0.7 per nm²; no bond to the surface; counted from the monomer, though its vapour can be largely dimers; its class is unchecked against measurements", "r²SCAN+rVV10": -0.42, "rev-vdW-DF2": -0.34, "RPBE-D3": -0.36, "HSE06-D3": -0.53, "ωB97M-V": -0.45}, {"member": "AlHMe2", "note": "0.7 per nm²; no bond to the surface; counted from the monomer, though its vapour can be largely dimers; its class is unchecked against measurements", "r²SCAN+rVV10": -0.39, "rev-vdW-DF2": -0.32, "RPBE-D3": -0.31, "HSE06-D3": -0.46, "ωB97M-V": -0.41}, {"member": "AlMe2Cl", "note": "0.7 per nm²; no bond to the surface; counted from the monomer, though its vapour can be largely dimers; its class is unchecked against measurements", "r²SCAN+rVV10": -0.42, "rev-vdW-DF2": -0.35, "RPBE-D3": -0.38, "HSE06-D3": -0.52, "ωB97M-V": -0.45}, {"member": "AlMe3", "note": "0.7 per nm²; no bond to the surface; counted from the monomer, though its vapour can be largely dimers; its class is unchecked against measurements", "r²SCAN+rVV10": -0.4, "rev-vdW-DF2": -0.34, "RPBE-D3": -0.38, "HSE06-D3": -0.48, "ωB97M-V": -0.43}, {"member": "AlMe2(OiPr)", "note": "0.7 per nm²; no bond to the surface; counted from the monomer, though its vapour can be largely dimers; its class is unchecked against measurements", "r²SCAN+rVV10": -0.53, "rev-vdW-DF2": -0.42, "RPBE-D3": -0.47, "HSE06-D3": -0.62, "ωB97M-V": -0.57}, {"member": "AlEt3", "note": "0.7 per nm²; no bond to the surface; counted from the monomer, though its vapour can be largely dimers; its class is unchecked against measurements", "r²SCAN+rVV10": -0.57, "rev-vdW-DF2": -0.49, "RPBE-D3": -0.57, "HSE06-D3": -0.69, "ωB97M-V": -0.63}, {"member": "Al(NMe2)3", "note": "0.7 per nm²; no bond to the surface; counted from the monomer, though its vapour can be largely dimers; its class is unchecked against measurements", "r²SCAN+rVV10": -0.62, "rev-vdW-DF2": -0.52, "RPBE-D3": -0.61, "HSE06-D3": -0.76, "ωB97M-V": -0.69}], "agreement": {"margin": 0.05, "all methods": {"on_each_member's_sign": {"agree": 8, "disagree": 0}, "on_each_pair's_order": {"agree": 16, "disagree": 0, "too_close_to_tell": 12}}, "rev-vdW-DF2 against r²SCAN+rVV10": {"on_each_member's_sign": {"agree": 8, "disagree": 0}, "on_each_pair's_order": {"agree": 16, "disagree": 0, "too_close_to_tell": 12}, "mean_difference": 0.0837, "mean_absolute_difference_as_percent_of_the_mean_size": 17.8, "mean_absolute_difference_in_changes_between_members_as_percent_of_their_mean_size": 20.9}, "RPBE-D3 against r²SCAN+rVV10": {"on_each_member's_sign": {"agree": 8, "disagree": 0}, "on_each_pair's_order": {"agree": 16, "disagree": 0, "too_close_to_tell": 12}, "mean_difference": 0.0463, "mean_absolute_difference_as_percent_of_the_mean_size": 9.8, "mean_absolute_difference_in_changes_between_members_as_percent_of_their_mean_size": 42.2}, "HSE06-D3 against r²SCAN+rVV10": {"on_each_member's_sign": {"agree": 8, "disagree": 0}, "on_each_pair's_order": {"agree": 16, "disagree": 0, "too_close_to_tell": 12}, "mean_difference": -0.104, "mean_absolute_difference_as_percent_of_the_mean_size": 22.1, "mean_absolute_difference_in_changes_between_members_as_percent_of_their_mean_size": 28.0}, "ωB97M-V against r²SCAN+rVV10": {"on_each_member's_sign": {"agree": 8, "disagree": 0}, "on_each_pair's_order": {"agree": 16, "disagree": 0, "too_close_to_tell": 12}, "mean_difference": -0.0387, "mean_absolute_difference_as_percent_of_the_mean_size": 8.2, "mean_absolute_difference_in_changes_between_members_as_percent_of_their_mean_size": 18.8}}}]}